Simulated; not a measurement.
{"series": "The size of an interstitial Cr in crystals with a gap, at the charge +1", "what_changes": "the host", "about": "These values are gathered from the members' own records, and the series may have further members that aren't given here. A pair of members is compared in the methods that have both. The methods disagree on it if two put it in opposite orders, each by more than any stated margin, and it's otherwise too close to tell if one is within that margin. Signs are counted likewise. A percentage is null where the mean size is within the margin. Agreement between methods doesn't show that they're right.", "quantities": [{"quantity": "the relaxation volume with the Fermi level tied to the conduction band's edge, in Å³", "methods_and_checks": ["Plane-wave PAW DFT, from supercells' stresses, with each method on its own lattice. Against measurements, and as a share of their mean size, HSE06 missed the volumes of 12 dopants in Si, Ge, GaAs and diamond by 20% on average, the pressure shifts of 16 levels in Si, Ge, GaAs and InP by 19%, and the traceless dipoles of 6 defects in Si and diamond by 26%, with every clear sign right. Most of those levels' shifts are largely the band's own. No other host was checked, and so no oxide or nitride."], "members": [{"member": "SiGe ordered as zinc blende", "HSE06": 8.6, "DD-r²SCAN": 8.5, "r²SCAN": 8.1}, {"member": "germanium", "note": "This volume may depend on the supercell."}, {"member": "silicon", "HSE06": 6.0, "DD-r²SCAN": 5.6, "r²SCAN": 4.8}]}]}